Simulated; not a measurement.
{"formula": "TiV4S8", "space_group": "P6_3/mmc", "property": "magnetic ground state among collinear orders", "method": {"name": "r²SCAN", "program": "dft", "known_error": "On metals of V to Ni other than oxides and halides in our tests, it told rightly whether a magnet has a net moment or is an antiferromagnet in 82 of 96, made strong magnets' net moments 14% too large on average, and gave moments to 13 of 22 that have no magnetic order. Its competing phases and elements may have used any of our builds. Put on one zero, their energies agreed within 0.13 meV per atom in nine of ten, but about one magnetic run in fifty ended in another state."}, "notes": ["The moments are spins alone, and a site's is that within a sphere whose radius is about 0.4 of its atom's shortest bond.", "A label such as V1 counts that element's sites, in the structure's order.", "The polarisation is averaged over about 0.1 eV.", "Moments that are too large can reverse the polarisation's sign, as they do in iron.", "In our tests r²SCAN made most magnetic metals' net moments too large, a few by over half. A weak moment can be several times too large, and even a large one may not be real.", "Without a U, r²SCAN can turn an insulating sulfide or selenide with moments into a metal, as r²SCAN did GaV₄S₈ in our tests, though most such metals had no gap in HSE06 either."], "caution": "Some of these results are doubtful; see the notes after them.", "values": {"magnetic_order": "ferrimagnetic", "kind_of_order_is_decided_in_this_method": false, "net_moment_μB_per_formula_unit": 0.25, "magnetisation_T": 0.014, "site_moments_μB": {"Ti": [0.53, -0.01], "V1": [0.14, -0.29], "V2": {"from": -0.65, "to": 0.74}}, "spin_polarisation_at_fermi_level_percent": 54, "list_of_orders": [{"order": "spins opposed in all of the Ti–V1 pairs at 3.01 Å, 2/3 of the V2–V2 pairs at 3.08 Å, 1/3 of the Ti–V2 pairs at 4.40 Å and 2/3 of the V2–V2 pairs at 6.02 Å", "energy_meV_per_magnetic_atom": -5.5}, {"order": "the ground state's order (spins opposed in all of the Ti–V1 pairs at 3.01 Å, 2/3 of the V2–V2 pairs at 3.08 Å, half of the Ti–V2 pairs at 4.40 Å and all of the V2–V2 pairs at 6.02 Å)", "energy_meV_per_magnetic_atom": -5.5}, {"order": "spins opposed in all of the Ti–V1 pairs at 3.01 Å, 2/3 of the V2–V2 pairs at 3.08 Å, 1/3 of the Ti–V2 pairs at 4.40 Å and none of the V2–V2 pairs at 6.02 Å", "energy_meV_per_magnetic_atom": -4.6}, {"order": "spins opposed in all of the Ti–V1 pairs at 3.01 Å (0.3 μB on only 1/4 of the V)", "energy_meV_per_magnetic_atom": 0}]}, "structure": {"cell": {"a": 6.432, "c": 12.065}, "sites": [["Ti", "2a", 0, 0, 0], ["V", "2b", 0, 0, 0.25], ["V", "6h", 0.4929, 0.9858, 0.25], ["S", "4f", "1/3", "2/3", 0.1263], ["S", "12k", 0.1671, 0.3342, 0.6292]], "relaxed_in": "r²SCAN", "starting_structure": "a guess, made by putting other elements into another crystal's structure, and relaxing or resizing it with learned potentials"}, "ground_state": {"method": "r²SCAN", "program": "dft", "energy_above_hull_meV_per_atom": 76}, "notes_on_the_results": {"notes": ["Another order lies about as low in the rougher runs, and the net moment is small, so the kind of order isn't decided.", "By their coarse meshes of k-points, the list's energies can be several meV off.", "Spins are opposed in 2/3 of the V2–V2 pairs at 3.08 Å and in 2/3 at 3.35 Å. DFT often gives a metal weak moments that the real one lacks, so this one's may not be real.", "This is the lowest state found from 78 collinear starts. The list's distances and energies, per magnetic atom, are from rougher runs with fewer k-points, on the structure relaxed from parallel spins. With the two compared states relaxed and with the full k-points, this state lies 8.0 meV per magnetic atom below the state that parallel spins led to. Some spins of a parallel start turned over by themselves, so there is no relaxed parallel state to compare with. One of the rougher runs did end with its spins parallel (0.2 to 0.5 μB on V), at −2.2 on the list's scale. The list leaves out further states, from −4.3 up. The atoms that count as magnetic here are half of the Ti and 3/4 of the V.", "In its magnetic order, a distortion shifts atoms by up to 0.02 Å, which is averaged out in the structure that is given. Before that averaging, half of Ti has 6 S (2 at 2.43, 3 at 2.44 and 1 at 2.46 Å) and half has 6 S at 2.42 Å."]}}